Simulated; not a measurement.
{"formula": "Fr4FeGa3S8", "space_group": "P1", "property": "relaxed structure and formation energy", "method": {"name": "r²SCAN+rVV10", "program": "dft", "known_error": "On compounds with a large volume per atom in our tests, it missed measured formation enthalpies by 0.06 eV per atom and volumes by 1.7% on average."}, "notes": ["DFT took every step of the relaxation. No distortion of lower symmetry was looked for, except any that an order of spins or orbitals brings, so the crystal may be unstable against one.", "The values with spin–orbit coupling rest on a further run, with no atom moved and the spins started along c. All the others leave it out.", "The hull is built from a list of measured and predicted phases of these elements, in the same method. Most of those were relaxed by a learned potential and then loosely by DFT, which in a few left the potential's cell as it was.", "A label such as Fr1 counts that element's sites, in the structure's order.", "Our list of phases has no other structure of this formula, so none was compared.", "Nearly all the compounds of Fr from which the hull is built are copies of like elements' compounds, so a missing competing phase is likelier than usual.", "Francium has no stable isotope, so this crystal is radioactive.", "Without a U, the gap in r²SCAN+rVV10 of a compound with moments on an open d shell can be several times too narrow.", "r²SCAN+rVV10 can choose the wrong magnetic order, or give one to a crystal that really has none."], "structure": {"cell": {"a": 5.867, "b": 7.235, "c": 12.099, "alpha": 86.35, "beta": 82.72, "gamma": 78.46}, "sites": [["Fr", "1a", 0, 0, 0], ["Fr", "1a", 0.1465, 0.0599, 0.3545], ["Fr", "1a", 0.5002, 0.4992, 0.5], ["Fr", "1a", 0.6461, 0.5633, 0.8534], ["Fe", "1a", 0.3248, 0.5259, 0.1755], ["Ga", "1a", 0.3215, 0.0353, 0.6784], ["Ga", "1a", 0.8223, 0.5334, 0.1781], ["Ga", "1a", 0.8242, 0.0277, 0.6758], ["S", "1a", 0.0205, 0.2711, 0.6364], ["S", "1a", 0.0262, 0.5884, 0.3172], ["S", "1a", 0.1206, 0.4711, 0.0364], ["S", "1a", 0.1254, 0.7917, 0.7174], ["S", "1a", 0.5211, 0.7699, 0.1366], ["S", "1a", 0.5253, 0.0916, 0.817], ["S", "1a", 0.6204, 0.9713, 0.5372], ["S", "1a", 0.6261, 0.2897, 0.2175]], "relaxed_in": "r²SCAN+rVV10", "before_relaxation": {"source": "a guess, made by putting other elements into another crystal's structure, with its cell estimated from like compounds, by learned potentials and a fit to DFT's volumes", "space_group": "P1", "cell": {"a": 5.891, "b": 7.337, "c": 12.446, "alpha": 87.75, "beta": 82.78, "gamma": 78.63}, "sites": [["Fr", "1a", 0, 0, 0], ["Fr", "1a", 0.1427, 0.0634, 0.3507], ["Fr", "1a", 0.496, 0.5055, 0.4977], ["Fr", "1a", 0.6521, 0.5586, 0.854], ["Fe", "1a", 0.3257, 0.5268, 0.1739], ["Ga", "1a", 0.3215, 0.0378, 0.6777], ["Ga", "1a", 0.822, 0.5365, 0.1774], ["Ga", "1a", 0.8251, 0.027, 0.6742], ["S", "1a", 0.021, 0.2703, 0.6343], ["S", "1a", 0.0273, 0.5895, 0.3154], ["S", "1a", 0.1199, 0.4731, 0.0361], ["S", "1a", 0.1257, 0.7946, 0.7177], ["S", "1a", 0.5211, 0.7709, 0.1361], ["S", "1a", 0.5269, 0.0901, 0.8156], ["S", "1a", 0.6196, 0.9747, 0.5364], ["S", "1a", 0.6273, 0.2924, 0.2153]]}}, "values": {"formation_energy_eV_per_atom": -1.163, "energy_above_hull_meV_per_atom": 24, "band_gap_eV": 1.68, "density_g_per_cm3": 4.71, "volume_Å3_per_atom": 31.17, "magnetic_order": "antiferromagnetic", "kind_of_order_is_decided_in_this_method": true, "net_moment_μB_per_formula_unit": 0.0, "formation_energy_with_spin_orbit_eV_per_atom": -1.164, "band_gap_with_spin_orbit_eV": 1.67, "dimensions_of_bonding": 3, "is_polar": true, "nearest_neighbours_Å": {"Fe–S": 2.28, "Ga–S": 2.28, "Fr–S": 3.68}, "neighbours": {"Fr1, Fr2, Fr3 and Fr4": "8 S at 3.68 to 3.76 Å", "Fe": "4 S (2 at 2.28 and 2 at 2.29 Å) [FeS₄ tetrahedron, angles 100 to 116°]", "Ga1, Ga2 and Ga3": "4 S at 2.28 to 2.29 Å [GaS₄ tetrahedron, angles 100 to 116°]", "S1, S4, S6 and S7": "2 Ga at 2.28 to 2.29 Å (80° apart) and 4 Fr at 3.68 to 3.75 Å", "S2, S3, S5 and S8": "1 Ga at 2.28 to 2.29 Å, 1 Fe at 2.28 to 2.29 Å (Ga–S–Fe 80°) and 4 Fr at 3.68 to 3.76 Å"}, "shortest_distances_of_other_pairs_Å": {"Ga–Ga": 2.93, "Fe–Ga": 2.93}, "lowest_mixture_of_other_formulas": [{"formula": "FrGaS2", "space_group": "C2/c", "share_of_atoms": 0.75, "formation_energy_eV_per_atom": -1.229, "structure_is_by_analogy": true}, {"formula": "FrFeS2", "space_group": "Immm", "share_of_atoms": 0.25, "formation_energy_eV_per_atom": -1.063, "structure_is_by_analogy": true}], "energy_above_that_mixture_meV_per_atom": 24}, "notes_on_the_results": {"notes": ["Through its 4 S, Fe shares edges with 2 Ga. Through their 4 S, Ga1 and Ga3 each share edges with 2 Ga. Through its 4 S, Ga2 shares edges with 2 Fe. That count leaves out Fr.", "The formation energy is relative to bcc Fr (a calculated form, as the solid has never been made), ferromagnetic bcc Fe, α-Ga and orthorhombic S₈.", "The relaxed crystal is itself among the listed phases, one built by analogy with a form of Cs₄FeGa₃S₈.", "Whether the band gap is direct is left open, since the calculated cell, of 32 atoms, is nearly 4 copies of a smaller one, whose bands it folds together."]}, "run_times": {"relaxation_and_ground_state": ["r²SCAN+rVV10 single point, 17 runs (spin-polarised): from 23 s (16 atoms, 16 k-points, light settings) to 6.7 min (32 atoms, 48 k-points) on 16 vCPUs (Intel Xeon), summing to 22 min.", "r²SCAN+rVV10 single point (16 atoms, 18 k-points, light settings): 84 s on 4 vCPUs (Intel Xeon).", "r²SCAN+rVV10 relaxation, 2 runs (spin-polarised): 4.5 min (32 atoms, 12 k-points, 3 steps) and 5.6 min (16 atoms, 18 k-points, 6 steps) on 16 vCPUs (Intel Xeon).", "r²SCAN+rVV10 single point with band energies, 3 runs (32 atoms, spin-polarised): from 4.1 min (8 k-points, bands at 13 k-points) to 18 min (48 k-points, bands at 77 k-points) on 16 vCPUs (Intel Xeon), summing to 37 min.", "r²SCAN+rVV10+SOC single point with band energies (32 atoms, 8 k-points, bands at 13 k-points): 24 min on 16 vCPUs (Intel Xeon).", "Together these used 25 vCPU-hours."]}}